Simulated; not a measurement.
{"subject": "Diffusion of Cu in place of Al, with one Al vacancy, along the Σ3 (112)[1-10] symmetric tilt boundary of IrAl (CsCl type)", "series": ["Vacancies, alone or with a guest, diffusing along the Σ3 (112)[1-10] symmetric tilt boundary of IrAl (CsCl type), in which the moving element changes", "Diffusion of Cu in place of Al, with one Al vacancy, along grain boundaries of IrAl (CsCl type), in which the boundary changes"], "method": "Plane-wave PAW r²SCAN, at a cutoff of 570 eV, with no spin–orbit coupling, zero-point energy, tunnelling or entropy. The periodic cell has 160 sites and one defect, 9.9 Å from its images. Its size is fixed, as are the atoms at its second boundary, 12.4 Å away. The perfect crystal's cell has 128 sites, and meshes that are about as dense. The perfect crystal's lowest form was also relaxed in r²SCAN in a cell of 432 sites. That changes its lowest energy by -0.23 eV in r²SCAN, and the segregation energies count from there. PBEsol and RPBE take r²SCAN's change. The perfect crystal's barriers are still the smaller cell's. A learned potential proposed the defect's forms and the hops between them, some of several atoms at once, within about 4.5 Å of the boundary. An optimiser of ours then relaxed on r²SCAN's forces the forms that might be lowest, and the forms and saddles of the lowest routes, aiming at 0.03 eV/Å, on 4 k-points and with a Gaussian smearing of 0.25 eV. Those runs had no spin. It passed by those of the host's hops that the potential, corrected by the case's DFT results, put about 0.3 eV or more under their route's top. Hops in which atoms pass from site to site in a ring round the cell, or that take an antisite about half its width from the rest of the defect, were left out. Each relaxed hop was traced from end to end, in steps that move no atom by more than about 1 Å, so a short one may have no points but its ends and its top. No frequencies were calculated. Each energy is a single point on 27 k-points, with a search for lower electronic states, extrapolated from a smearing of 0.15 eV. There the program solves a few k-points and interpolates to the rest, and the search's trials take a coarser mesh. The other methods are such single points on r²SCAN's deciding structures, on 27 k-points, scaled to their own volume of IrAl: PBEsol (360 eV, lengths × 0.9984) and RPBE (360 eV, lengths × 1.0128). Lengths, charges and moments are r²SCAN's. A route is a chain of hops that carries Cu on without end, at least partly along the named direction, and its migration barrier is its highest point over that defect's lowest form. A guest and its vacancy or extra atom travel together, within about half the cell's width, so routes on which they part are left out. Of the host's atoms only Al was sent from site to site, so forms and routes with antisites weren't sought, though any that turned up count. They could raise or lower the barrier. Each migration barrier counts from the lowest state in its own cell, so where the boundary binds the mover it can have a higher one than the crystal and still carry more.", "known_errors": "In random cases without a gap, a second search, twice as hard and on another potential, changed the easiest direction's value by 0.03 eV on average (2% of the mean value), and by over 0.1 eV in 4 of 32, and the other direction's by 0.02 eV on average (1% of the mean value), and by over 0.1 eV in 3 of 32. In tests, mostly of metals' grain boundaries, a new search in a cell of about twice the area changed the easiest direction's value by 0.15 eV on average (8% of the mean value), and by over 0.1 eV in 7 of 12, and the other direction's by 0.13 eV on average (6% of the mean value), and by over 0.1 eV in 3 of 11. One ordered boundary or interface at 0 K isn't a real one, which is more disordered and has many routes. Perfect IrAl is barely stable against vacancies, and in r²SCAN slightly unstable. ", "lab_check": "Too few measurements could be compared to pass or fail our migration barriers in conducting compounds. The mean error of r²SCAN was 1.56 eV for 3 loosely measured activation energies of guests in films of TiN (205% of their size, with all of ours too high). Such measurements disagree widely, and a film may have open gaps between its grains.", "clean_boundary": {"method": "r²SCAN", "crystal": "CsCl type", "sigma": 3, "disorientation_deg": 60.0, "energy_J_m2": 0.603, "excess_volume_A": 0.17, "work_of_separation_J_m2": 4.16, "roomiest_hole_radius_A": 1.9, "roomiest_hole_radius_in_the_bulk_A": 1.67, "repeat_in_coincidence_cells": 1, "found_by": "A search of 1,282 trials on interatomic potentials, ranked by the learned PET-MAD, varied the grains' slide, the boundary's number of atoms and its repeat, at the crystal's composition. r²SCAN relaxed the lowest candidates, and this is the lowest of those that ended soundly, or the simplest that ties with it."}, "in_the_perfect_crystal": [{"defect": "Cu in place of Al, with one Al vacancy", "searched": {"PET-MAD": {"starts": 20, "forms": 5, "paths": 5}, "r²SCAN": {"forms": 5, "paths": 2}}, "forms": [{"form": "A", "Cu": {"neighbours_A": {"Ir": [2.62, 2.62, 2.62, 2.62, 2.62, 2.62, 2.62, 2.62], "Al": [2.95, 2.95, 2.95, 2.96, 2.97, 2.97]}, "next_atom_beyond_those_A": 4.23, "Voronoi_volume_A3": 13.6, "from_the_nearest_Al_site_A": 0.0, "Bader_charge_e": 0.28}, "emptiest_Al_site_before_it_was_emptied": {"neighbours_A": {"Ir": [2.59, 2.59, 2.59, 2.59, 2.59, 2.59, 2.59, 2.59], "Al": [2.99, 2.99, 2.99, 2.99, 2.99, 2.99]}, "next_atom_beyond_those_A": 4.23, "Voronoi_volume_A3": 13.4}, "nearest_atom_to_that_site_now_A": 2.59, "Cu_to_that_A": 6.69, "over_the_lowest_form_eV": {"r²SCAN": 0.0}}, {"form": "B", "Cu": {"neighbours_A": {"Ir": [2.61, 2.61, 2.62, 2.62, 2.62, 2.62, 2.63, 2.63], "Al": [2.93, 2.93, 2.95, 2.95, 2.96, 2.96]}, "next_atom_beyond_those_A": 4.21, "Voronoi_volume_A3": 13.6, "from_the_nearest_Al_site_A": 0.01, "Bader_charge_e": 0.28}, "emptiest_Al_site_before_it_was_emptied": {"neighbours_A": {"Ir": [2.59, 2.59, 2.59, 2.59, 2.59, 2.59, 2.59, 2.59], "Al": [2.99, 2.99, 2.99, 2.99, 2.99, 2.99]}, "next_atom_beyond_those_A": 4.23, "Voronoi_volume_A3": 13.4}, "nearest_atom_to_that_site_now_A": 2.58, "Cu_to_that_A": 4.22, "over_the_lowest_form_eV": {"r²SCAN": 0.07}}, {"form": "C", "Cu": {"neighbours_A": {"Ir": [2.61, 2.61, 2.61, 2.61, 2.61, 2.61, 2.61, 2.61], "Al": [2.95, 2.95, 2.95, 2.95, 3.02, 3.02]}, "next_atom_beyond_those_A": 4.22, "Voronoi_volume_A3": 13.5, "from_the_nearest_Al_site_A": 0.0, "Bader_charge_e": 0.29}, "emptiest_Al_site_before_it_was_emptied": {"neighbours_A": {"Ir": [2.59, 2.59, 2.59, 2.59, 2.59, 2.59, 2.59, 2.59], "Al": [2.99, 2.99, 2.99, 2.99, 2.99, 2.99]}, "next_atom_beyond_those_A": 4.23, "Voronoi_volume_A3": 13.4}, "nearest_atom_to_that_site_now_A": 2.59, "Cu_to_that_A": 5.99, "over_the_lowest_form_eV": {"r²SCAN": 0.09}}, {"form": "D", "Cu": {"neighbours_A": {"Ir": [2.59, 2.59, 2.59, 2.59, 2.64, 2.64, 2.64, 2.64], "Al": [2.94, 2.94, 2.94, 2.94, 3.0]}, "next_atom_beyond_those_A": 4.15, "Voronoi_volume_A3": 13.8, "from_the_nearest_Al_site_A": 0.04, "Bader_charge_e": 0.27}, "emptiest_Al_site_before_it_was_emptied": {"neighbours_A": {"Ir": [2.59, 2.59, 2.59, 2.59, 2.59, 2.59, 2.59, 2.59], "Al": [2.99, 2.99, 2.99, 2.99, 2.99, 2.99]}, "next_atom_beyond_those_A": 4.23, "Voronoi_volume_A3": 13.4}, "nearest_atom_to_that_site_now_A": 2.59, "Cu_to_that_A": 2.96, "over_the_lowest_form_eV": {"r²SCAN": 0.3}}], "main_hops": [{"hop": 1, "between_forms": ["D", "D"], "atoms_that_move_A": [["Cu", 2.92]], "Cu_at_the_top": {"neighbours_A": {"Ir": [2.33, 2.33, 2.33, 2.33]}, "next_atom_beyond_those_A": 3.28, "Voronoi_volume_A3": 17.4, "Bader_charge_e": 0.21}, "top_over_its_two_ends_eV": {"r²SCAN": [2.12, 2.12]}, "top_over_the_lowest_form_eV": {"r²SCAN": 2.42}}, {"hop": 2, "between_forms": ["B", "D"], "atoms_that_move_A": [["Al", 2.86]], "Al_at_the_top": {"neighbours_A": {"Ir": [2.3, 2.3, 2.32, 2.32]}, "next_atom_beyond_those_A": 3.22, "Voronoi_volume_A3": 17.3, "Bader_charge_e": 2.18}, "top_over_its_two_ends_eV": {"r²SCAN": [2.54, 2.32]}, "top_over_the_lowest_form_eV": {"r²SCAN": 2.61}}], "lowest_route_in_any_direction": {"hops_in_a_repeat": 5, "repeat_A": 2.99, "highest_hop": 2, "migration_barrier_eV": {"r²SCAN": 2.61, "PBEsol": 2.55, "RPBE": 2.3}}}], "at_the_boundary": [{"defect": "Cu in place of Al, with one Al vacancy", "searched": {"PET-MAD": {"starts": 76, "forms": 78, "paths": 255}, "r²SCAN": {"forms": 23, "paths": 13, "further_tops_looked_at": 25}}, "forms": [{"form": "A", "Cu": {"height_A": 1.19, "neighbours_A": {"Al": [2.45, 2.94, 2.94, 2.95, 2.95, 3.06], "Ir": [2.62, 2.66, 2.66, 2.67, 2.68, 2.68, 2.72]}, "next_atom_beyond_those_A": 3.59, "Voronoi_volume_A3": 14.1, "from_the_nearest_Al_site_A": 0.14, "Bader_charge_e": 0.08}, "emptiest_Al_site_before_it_was_emptied": {"height_A": 1.33, "neighbours_A": {"Ir": [2.58, 2.58, 2.58, 2.58, 2.61, 2.65, 2.65], "Al": [2.67, 2.95, 2.95, 2.98, 3.03, 3.03]}, "next_atom_beyond_those_A": 3.73, "Voronoi_volume_A3": 13.9}, "nearest_atom_to_that_site_now_A": 2.32, "Cu_to_that_A": 5.76, "over_the_lowest_form_eV": {"r²SCAN": 0.0}}, {"form": "B", "Cu": {"height_A": 2.47, "neighbours_A": {"Ir": [2.58, 2.59, 2.59, 2.6, 2.63, 2.64, 2.64, 2.66], "Al": [2.91, 2.96, 3.0, 3.01, 3.01, 3.05]}, "next_atom_beyond_those_A": 4.2, "Voronoi_volume_A3": 13.7, "from_the_nearest_Al_site_A": 0.03, "Bader_charge_e": 0.29}, "emptiest_Al_site_before_it_was_emptied": {"height_A": 1.33, "neighbours_A": {"Ir": [2.58, 2.58, 2.58, 2.58, 2.61, 2.65, 2.65], "Al": [2.67, 2.95, 2.95, 2.98, 3.03, 3.03]}, "next_atom_beyond_those_A": 3.73, "Voronoi_volume_A3": 13.9}, "nearest_atom_to_that_site_now_A": 2.35, "Cu_to_that_A": 4.67, "over_the_lowest_form_eV": {"r²SCAN": 0.55}}, {"form": "C", "Cu": {"height_A": 1.24, "neighbours_A": {"Al": [2.44, 2.92, 2.94, 3.02, 3.02], "Ir": [2.57, 2.62, 2.66, 2.66, 2.67, 2.68, 2.72]}, "next_atom_beyond_those_A": 3.63, "Voronoi_volume_A3": 14.3, "from_the_nearest_Al_site_A": 0.1, "Bader_charge_e": 0.07}, "emptiest_Al_site_before_it_was_emptied": {"height_A": 2.49, "neighbours_A": {"Ir": [2.55, 2.55, 2.58, 2.6, 2.62, 2.62, 2.63, 2.63], "Al": [2.95, 2.95, 3.01, 3.01, 3.02, 3.06]}, "next_atom_beyond_those_A": 4.23, "Voronoi_volume_A3": 13.5}, "nearest_atom_to_that_site_now_A": 2.53, "Cu_to_that_A": 2.96, "over_the_lowest_form_eV": {"r²SCAN": 0.69}}, {"form": "D", "Cu": {"height_A": 2.44, "neighbours_A": {"Ir": [2.55, 2.57, 2.59, 2.61, 2.61, 2.67, 2.67, 2.71], "Al": [2.88, 2.97, 3.0, 3.01, 3.09]}, "next_atom_beyond_those_A": 4.1, "Voronoi_volume_A3": 14.1, "from_the_nearest_Al_site_A": 0.09, "Bader_charge_e": 0.27}, "emptiest_Al_site_before_it_was_emptied": {"height_A": 1.33, "neighbours_A": {"Ir": [2.58, 2.58, 2.58, 2.58, 2.61, 2.65, 2.65], "Al": [2.67, 2.95, 2.95, 2.98, 3.03, 3.03]}, "next_atom_beyond_those_A": 3.73, "Voronoi_volume_A3": 13.9}, "nearest_atom_to_that_site_now_A": 2.27, "Cu_to_that_A": 2.87, "over_the_lowest_form_eV": {"r²SCAN": 0.73}}, {"form": "E", "Cu": {"height_A": 2.46, "neighbours_A": {"Ir": [2.58, 2.58, 2.6, 2.63, 2.64, 2.64, 2.65, 2.69], "Al": [2.87, 2.89, 2.95, 2.96, 3.01, 3.04]}, "next_atom_beyond_those_A": 4.19, "Voronoi_volume_A3": 13.7, "from_the_nearest_Al_site_A": 0.04, "Bader_charge_e": 0.28}, "emptiest_Al_site_before_it_was_emptied": {"height_A": 2.49, "neighbours_A": {"Ir": [2.55, 2.55, 2.58, 2.6, 2.62, 2.62, 2.63, 2.63], "Al": [2.95, 2.95, 3.01, 3.01, 3.02, 3.06]}, "next_atom_beyond_those_A": 4.23, "Voronoi_volume_A3": 13.5}, "nearest_atom_to_that_site_now_A": 2.52, "Cu_to_that_A": 4.21, "over_the_lowest_form_eV": {"r²SCAN": 1.0}}, {"form": "F", "Cu": {"height_A": 0.03, "neighbours_A": {"Ir": [2.62, 2.64, 2.66, 2.67, 2.67, 2.69, 2.72, 2.72], "Al": [2.92, 2.92, 2.93, 2.93, 3.11]}, "next_atom_beyond_those_A": 4.14, "Voronoi_volume_A3": 14.5, "from_the_nearest_Al_site_A": 0.1, "Bader_charge_e": 0.26}, "emptiest_Al_site_before_it_was_emptied": {"height_A": 2.49, "neighbours_A": {"Ir": [2.55, 2.55, 2.58, 2.6, 2.62, 2.62, 2.63, 2.63], "Al": [2.95, 2.95, 3.01, 3.01, 3.02, 3.06]}, "next_atom_beyond_those_A": 4.23, "Voronoi_volume_A3": 13.5}, "nearest_atom_to_that_site_now_A": 2.54, "Cu_to_that_A": 3.09, "over_the_lowest_form_eV": {"r²SCAN": 1.17}}, {"form": "G", "Cu": {"height_A": 2.46, "neighbours_A": {"Ir": [2.59, 2.59, 2.6, 2.61, 2.64, 2.65, 2.65, 2.68], "Al": [2.87, 2.87, 2.96, 3.01, 3.01, 3.02]}, "next_atom_beyond_those_A": 4.21, "Voronoi_volume_A3": 13.6, "from_the_nearest_Al_site_A": 0.04, "Bader_charge_e": 0.29}, "emptiest_Al_site_before_it_was_emptied": {"height_A": 0.0, "neighbours_A": {"Ir": [2.59, 2.59, 2.66, 2.66, 2.67, 2.67, 2.67, 2.67], "Al": [3.03, 3.03, 3.03, 3.03, 3.06, 3.06]}, "next_atom_beyond_those_A": 4.23, "Voronoi_volume_A3": 14.3}, "nearest_atom_to_that_site_now_A": 2.59, "Cu_to_that_A": 4.19, "over_the_lowest_form_eV": {"r²SCAN": 1.19}}, {"form": "H", "Cu": {"height_A": 2.45, "neighbours_A": {"Ir": [2.57, 2.58, 2.6, 2.62, 2.64, 2.65, 2.65, 2.69], "Al": [2.87, 2.95, 2.99, 2.99, 3.0, 3.02]}, "next_atom_beyond_those_A": 4.19, "Voronoi_volume_A3": 13.7, "from_the_nearest_Al_site_A": 0.05, "Bader_charge_e": 0.29}, "emptiest_Al_site_before_it_was_emptied": {"height_A": 0.0, "neighbours_A": {"Ir": [2.59, 2.59, 2.66, 2.66, 2.67, 2.67, 2.67, 2.67], "Al": [3.03, 3.03, 3.03, 3.03, 3.06, 3.06]}, "next_atom_beyond_those_A": 4.23, "Voronoi_volume_A3": 14.3}, "nearest_atom_to_that_site_now_A": 2.59, "Cu_to_that_A": 5.19, "over_the_lowest_form_eV": {"r²SCAN": 1.29}}, {"form": "I", "Cu": {"height_A": 2.42, "neighbours_A": {"Ir": [2.56, 2.56, 2.59, 2.61, 2.63, 2.67, 2.67, 2.71], "Al": [2.87, 2.87, 3.0, 3.01, 3.04]}, "next_atom_beyond_those_A": 4.16, "Voronoi_volume_A3": 14.0, "from_the_nearest_Al_site_A": 0.08, "Bader_charge_e": 0.27}, "emptiest_Al_site_before_it_was_emptied": {"height_A": 0.0, "neighbours_A": {"Ir": [2.59, 2.59, 2.66, 2.66, 2.67, 2.67, 2.67, 2.67], "Al": [3.03, 3.03, 3.03, 3.03, 3.06, 3.06]}, "next_atom_beyond_those_A": 4.23, "Voronoi_volume_A3": 14.3}, "nearest_atom_to_that_site_now_A": 2.61, "Cu_to_that_A": 3.0, "over_the_lowest_form_eV": {"r²SCAN": 1.29}}], "main_hops": [{"hop": 1, "between_forms": ["D", "C"], "atoms_that_move_A": [["Cu", 2.88]], "Cu_at_the_top": {"height_A": 1.77, "neighbours_A": {"Ir": [2.35, 2.35, 2.35, 2.43]}, "next_atom_beyond_those_A": 3.1, "Voronoi_volume_A3": 17.5, "Bader_charge_e": 0.21}, "top_over_its_two_ends_eV": {"r²SCAN": [1.66, 1.69]}, "top_over_the_lowest_form_eV": {"r²SCAN": 2.38}}, {"hop": 2, "between_forms": ["B", "G"], "atoms_that_move_A": [["Al", 2.92]], "Al_at_the_top": {"height_A": 0.59, "neighbours_A": {"Ir": [2.33, 2.39, 2.43, 2.64], "Al": [2.45]}, "next_atom_beyond_those_A": 3.1, "Voronoi_volume_A3": 17.5, "Bader_charge_e": 2.09}, "top_over_its_two_ends_eV": {"r²SCAN": [2.0, 1.36]}, "top_over_the_lowest_form_eV": {"r²SCAN": 2.55}}, {"hop": 3, "between_forms": ["F", "I"], "atoms_that_move_A": [["Cu", 3.03]], "Cu_at_the_top": {"height_A": 1.24, "neighbours_A": {"Ir": [2.32, 2.35, 2.35, 2.39]}, "next_atom_beyond_those_A": 3.19, "Voronoi_volume_A3": 18.1, "Bader_charge_e": 0.22}, "top_over_its_two_ends_eV": {"r²SCAN": [1.92, 1.8]}, "top_over_the_lowest_form_eV": {"r²SCAN": 3.1}}, {"hop": 4, "between_forms": ["one that isn't listed", "one that isn't listed"], "atoms_that_move_A": [["Al", 2.91]], "Al_at_the_top": {"height_A": 1.24, "neighbours_A": {"Ir": [2.31, 2.32, 2.36, 2.36]}, "next_atom_beyond_those_A": 3.08, "Voronoi_volume_A3": 17.9, "Bader_charge_e": 2.17}, "top_over_the_lowest_form_eV": {"r²SCAN": 3.26}}, {"hop": 5, "between_forms": ["E", "H"], "atoms_that_move_A": [["Al", 2.92]], "Al_at_the_top": {"height_A": 1.29, "neighbours_A": {"Ir": [2.31, 2.32, 2.34, 2.35]}, "next_atom_beyond_those_A": 3.17, "Voronoi_volume_A3": 17.8, "Bader_charge_e": 2.16}, "top_over_its_two_ends_eV": {"r²SCAN": [2.3, 2.01]}, "top_over_the_lowest_form_eV": {"r²SCAN": 3.3}}], "lowest_route_along_[1-10]": {"hops_in_a_repeat": 12, "repeat_A": {"[1-10]": 4.23, "[11-1]": 0.0}, "highest_hop": 2, "migration_barrier_eV": {"r²SCAN": 2.55, "PBEsol": 2.51, "RPBE": 2.31}}, "lowest_route_along_[11-1]": {"hops_in_a_repeat": 13, "repeat_A": {"[1-10]": 0.0, "[11-1]": 5.18}, "highest_hop": 5, "migration_barrier_eV": {"r²SCAN": 3.3, "PBEsol": 3.27, "RPBE": 2.98}}}], "result": {"in the perfect crystal": {"migration_barrier_eV": {"r²SCAN": 2.61, "PBEsol": 2.55, "RPBE": 2.3}}, "along [1-10]": {"migration_barrier_eV": {"r²SCAN": 2.55, "PBEsol": 2.51, "RPBE": 2.31}}, "along [11-1]": {"migration_barrier_eV": {"r²SCAN": 3.3, "PBEsol": 3.27, "RPBE": 2.98}}, "segregation_energy_eV_negative_if_bound": {"r²SCAN": 0.53, "PBEsol": 0.49, "RPBE": 0.49}, "easiest_top_over_the_lowest_state_in_the_perfect_crystal_eV": {"r²SCAN": 3.07, "PBEsol": 3.01, "RPBE": 2.81}, "easiest_direction_less_the_perfect_crystal_eV": {"r²SCAN": -0.07, "PBEsol": -0.04, "RPBE": 0.01}, "agreement": "In r²SCAN the migration barrier is lower along the boundary. In PBEsol and RPBE the difference is within 0.05 eV of zero. They span 0.08 eV, or 114% of the largest.", "with_the_segregation_energy_counted": {"about": "That difference plus the segregation energy is the change in the activation energy of the flux that this defect carries, while it's dilute and in equilibrium with the perfect crystal. A strongly bound one soon fills its sites, and then gains less. Another defect may carry more.", "easiest_direction_less_the_perfect_crystal_eV": {"r²SCAN": 0.46, "PBEsol": 0.45, "RPBE": 0.5}, "agreement": "The methods agree on the sign. In r²SCAN, PBEsol and RPBE that flux has a higher activation energy along the boundary. They span 0.05 eV, or 10% of the largest."}, "log10_rates": {"about": "The common logarithm of (kT/h) exp(−E/kT), per second, with that migration barrier as E. The prefactor is assumed, and entropies and correlation are left out, so it may be off by a few powers of ten. It's for a defect that is already there.", "at_100_C": {"easiest direction": {"r²SCAN": -21.5, "PBEsol": -21.0, "RPBE": -18.3, "spread": 3.2}, "perfect crystal": {"r²SCAN": -22.4, "PBEsol": -21.5, "RPBE": -18.2, "spread": 4.2}}, "at_400_C": {"easiest direction": {"r²SCAN": -5.9, "PBEsol": -5.6, "RPBE": -4.1, "spread": 1.8}, "perfect crystal": {"r²SCAN": -6.4, "PBEsol": -5.9, "RPBE": -4.1, "spread": 2.3}}}}, "structures": {"of": "Cu in place of Al, with one Al vacancy, at the boundary, relaxed in r²SCAN", "cell_A": [[8.4672, 5.1851, 0.0], [-8.4672, 5.1851, 0.0], [0.0, 0.0, 24.7844]], "boundary_at_z_A": 12.39, "symbols": "Ir Ir Ir Ir Ir Ir Ir Ir Ir Ir Ir Ir Al Al Al Al Al Al Al Al Al Al Al Al Ir Ir Ir Ir Ir Ir Ir Ir Ir Ir Ir Ir Ir Ir Ir Ir Ir Ir Ir Ir Ir Ir Ir Ir Ir Ir Ir Ir Ir Ir Ir Ir Ir Ir Ir Ir Ir Ir Ir Ir Ir Ir Ir Ir Ir Ir Ir Ir Ir Ir Ir Ir Ir Ir Ir Ir Ir Ir Ir Ir Ir Ir Ir Ir Ir Ir Ir Ir Al Al Al Al Al Al Al Al Al Al Al Al Al Al Al Al Al Al Al Al Al Al Al Al Al Al Al Al Al Al Al Al Al Al Al Al Al Al Al Al Al Al Al Al Al Al Al Al Al Al Al Al Al Al Al Al Al Al Al Al Al Al Al Al Al Al Cu", "lowest_form_A": [[-2.12, 6.96, 0.0], [-4.23, 8.66, 1.37], [-4.23, 8.66, 23.42], [2.12, 1.78, 0.0], [0.0, 3.48, 1.37], [0.0, 3.48, 23.42], [2.12, 6.96, 0.0], [0.0, 8.66, 1.37], [0.0, 8.66, 23.42], [6.35, 6.96, 0.0], [4.23, 8.66, 1.37], [4.23, 8.66, 23.42], [-2.12, 9.56, 0.0], [-4.23, 6.09, 1.33], [-4.23, 6.09, 23.45], [2.12, 4.37, 0.0], [0.0, 0.9, 1.33], [0.0, 0.9, 23.45], [2.12, 9.56, 0.0], [0.0, 6.09, 1.33], [0.0, 6.09, 23.45], [6.35, 9.56, 0.0], [4.23, 6.09, 1.33], [4.23, 6.09, 23.45], [-2.12, 5.2, 2.53], [-4.24, 6.92, 3.79], [-2.12, 8.64, 4.99], [-4.24, 5.18, 6.21], [-2.12, 6.89, 7.43], [-4.24, 8.61, 8.62], [-2.12, 10.36, 9.87], [-4.24, 6.84, 11.07], [-2.03, 8.56, 12.43], [-4.24, 6.93, 13.75], [-2.12, 10.36, 14.91], [-4.24, 8.64, 16.16], [-2.13, 6.9, 17.37], [-4.24, 5.19, 18.58], [-2.12, 8.64, 19.8], [-4.23, 6.92, 21.0], [-2.12, 5.2, 22.26], [2.12, 0.01, 2.53], [-0.0, 1.73, 3.78], [2.12, 3.45, 4.99], [-0.0, -0.01, 6.21], [2.11, 1.71, 7.43], [0.0, 3.43, 8.62], [2.12, 5.18, 9.86], [0.01, 1.72, 11.03], [2.02, 3.37, 12.42], [-0.02, 1.72, 13.76], [2.12, 5.18, 14.91], [-0.0, 3.43, 16.16], [2.12, 1.72, 17.37], [0.0, -0.01, 18.58], [2.12, 3.46, 19.8], [-0.0, 1.73, 21.0], [2.12, 0.01, 22.26], [2.12, 5.2, 2.53], [-0.0, 6.92, 3.78], [2.12, 8.64, 4.99], [-0.0, 5.17, 6.21], [2.11, 6.9, 7.42], [-0.01, 8.62, 8.62], [2.13, 10.34, 9.89], [-0.02, 6.9, 11.03], [2.0, 8.56, 12.36], [0.01, 6.9, 13.76], [2.12, 10.36, 14.91], [-0.0, 8.61, 16.16], [2.1, 6.9, 17.36], [-0.01, 5.17, 18.58], [2.12, 8.64, 19.79], [-0.0, 6.92, 21.0], [2.12, 5.2, 22.26], [6.35, 5.2, 2.53], [4.23, 6.92, 3.78], [6.35, 8.64, 4.99], [4.23, 5.18, 6.2], [6.35, 6.9, 7.42], [4.23, 8.63, 8.64], [6.34, 10.34, 9.89], [4.23, 6.94, 11.04], [6.45, 8.56, 12.36], [4.23, 6.9, 13.72], [6.34, 10.36, 14.91], [4.23, 8.62, 16.15], [6.36, 6.9, 17.36], [4.23, 5.18, 18.58], [6.35, 8.64, 19.79], [4.23, 6.92, 21.0], [6.35, 5.2, 22.26], [-2.12, 7.78, 2.5], [-4.24, 9.51, 3.76], [-2.12, 6.04, 4.99], [-4.24, 7.77, 6.23], [-2.12, 9.49, 7.45], [-4.24, 6.02, 8.68], [-2.16, 7.78, 9.94], [-2.13, 5.96, 12.43], [-4.24, 9.48, 13.65], [-2.13, 7.76, 14.88], [-4.24, 6.0, 16.07], [-2.12, 9.5, 17.34], [-4.24, 7.78, 18.57], [-2.12, 6.04, 19.8], [-4.24, 9.52, 21.03], [-2.12, 7.78, 22.28], [2.12, 2.6, 2.5], [-0.0, 4.33, 3.76], [2.12, 0.86, 4.99], [-0.0, 2.58, 6.21], [2.12, 4.31, 7.45], [0.0, 0.83, 8.68], [2.15, 2.6, 9.94], [0.01, 4.31, 11.06], [2.12, 0.78, 12.43], [-0.01, 4.31, 13.73], [2.12, 2.58, 14.88], [0.02, 0.83, 16.11], [2.11, 4.31, 17.34], [0.0, 2.58, 18.57], [2.12, 0.86, 19.8], [-0.0, 4.33, 21.03], [2.12, 2.6, 22.28], [2.12, 7.78, 2.5], [-0.0, 9.51, 3.76], [2.12, 6.04, 4.98], [-0.0, 7.77, 6.21], [2.12, 9.49, 7.46], [-0.0, 6.02, 8.68], [2.12, 7.77, 9.91], [-0.02, 9.49, 11.06], [2.13, 5.97, 12.38], [0.01, 9.49, 13.73], [2.16, 7.81, 14.84], [-0.03, 6.02, 16.11], [2.13, 9.49, 17.33], [-0.0, 7.77, 18.57], [2.12, 6.05, 19.8], [0.0, 9.51, 21.03], [2.12, 7.78, 22.28], [6.35, 7.78, 2.5], [4.23, 9.51, 3.76], [6.35, 6.04, 4.98], [4.23, 7.78, 6.23], [6.34, 9.49, 7.46], [4.23, 6.02, 8.69], [6.34, 7.77, 9.91], [4.23, 9.47, 11.4], [6.32, 5.97, 12.38], [6.3, 7.81, 14.84], [4.23, 6.04, 16.1], [6.34, 9.49, 17.32], [4.23, 7.78, 18.54], [6.35, 6.05, 19.8], [4.23, 9.51, 21.02], [6.35, 7.78, 22.28], [-4.24, 9.46, 11.2]], "top_of_the_easiest_route_A": [[-2.12, 6.96, 0.0], [-4.23, 8.66, 1.37], [-4.23, 8.66, 23.42], [2.12, 1.78, 0.0], [0.0, 3.48, 1.37], [0.0, 3.48, 23.42], [2.12, 6.96, 0.0], [0.0, 8.66, 1.37], [0.0, 8.66, 23.42], [6.35, 6.96, 0.0], [4.23, 8.66, 1.37], [4.23, 8.66, 23.42], [-2.12, 9.56, 0.0], [-4.23, 6.09, 1.33], [-4.23, 6.09, 23.45], [2.12, 4.37, 0.0], [0.0, 0.9, 1.33], [0.0, 0.9, 23.45], [2.12, 9.56, 0.0], [0.0, 6.09, 1.33], [0.0, 6.09, 23.45], [6.35, 9.56, 0.0], [4.23, 6.09, 1.33], [4.23, 6.09, 23.45], [-2.12, 5.19, 2.53], [-4.24, 6.9, 3.77], [-2.12, 8.62, 4.98], [-4.25, 5.13, 6.2], [-2.13, 6.86, 7.39], [-4.28, 8.56, 8.56], [-2.13, 10.33, 9.87], [-4.27, 6.79, 11.04], [-2.04, 8.48, 12.36], [-4.22, 6.96, 13.75], [-2.08, 10.41, 15.0], [-4.23, 8.67, 16.17], [-2.1, 6.94, 17.37], [-4.23, 5.22, 18.6], [-2.12, 8.67, 19.81], [-4.23, 6.94, 21.01], [-2.12, 5.21, 22.26], [2.11, 0.0, 2.52], [-0.01, 1.71, 3.78], [2.11, 3.43, 4.98], [-0.02, -0.04, 6.2], [2.1, 1.66, 7.41], [-0.01, 3.4, 8.61], [2.11, 5.12, 9.85], [0.01, 1.67, 11.07], [2.09, 3.41, 12.34], [0.03, 1.76, 13.76], [2.13, 5.23, 14.91], [0.01, 3.49, 16.18], [2.12, 1.76, 17.37], [0.0, 0.03, 18.59], [2.12, 3.48, 19.8], [0.0, 1.75, 21.01], [2.12, 0.02, 22.26], [2.12, 5.19, 2.52], [-0.0, 6.9, 3.78], [2.11, 8.61, 4.98], [-0.0, 5.14, 6.2], [2.12, 6.86, 7.41], [0.02, 8.58, 8.61], [2.11, 10.29, 9.87], [0.03, 6.84, 11.04], [2.1, 8.6, 12.4], [-0.01, 6.94, 13.76], [2.11, 10.4, 14.92], [-0.0, 8.67, 16.17], [2.13, 6.95, 17.39], [0.01, 5.21, 18.59], [2.12, 8.67, 19.81], [0.0, 6.94, 21.01], [2.12, 5.21, 22.26], [6.35, 5.19, 2.52], [4.23, 6.9, 3.78], [6.34, 8.62, 4.98], [4.23, 5.14, 6.19], [6.34, 6.87, 7.42], [4.22, 8.56, 8.63], [6.34, 10.28, 9.86], [4.22, 6.79, 11.1], [6.36, 8.59, 12.41], [4.17, 7.12, 13.84], [6.37, 10.41, 14.94], [4.24, 8.7, 16.2], [6.35, 6.95, 17.38], [4.23, 5.22, 18.6], [6.35, 8.67, 19.81], [4.24, 6.94, 21.01], [6.35, 5.21, 22.26], [-2.12, 7.78, 2.5], [-4.24, 9.49, 3.75], [-2.12, 6.02, 4.99], [-4.24, 7.73, 6.18], [-2.12, 9.45, 7.49], [-4.22, 5.99, 8.66], [-4.26, 9.27, 10.93], [-2.12, 5.96, 12.36], [-2.15, 7.84, 14.86], [-4.23, 6.1, 16.12], [-2.13, 9.53, 17.36], [-4.23, 7.82, 18.55], [-2.11, 6.08, 19.81], [-4.23, 9.53, 21.03], [-2.12, 7.79, 22.29], [2.11, 2.59, 2.5], [-0.0, 4.31, 3.75], [2.1, 0.83, 4.97], [-0.01, 2.55, 6.2], [2.1, 4.27, 7.43], [-0.02, 0.8, 8.68], [2.08, 2.52, 9.9], [-0.01, 4.25, 11.06], [2.12, 0.82, 12.39], [0.02, 4.33, 13.72], [2.15, 2.67, 14.84], [0.02, 0.91, 16.13], [2.13, 4.35, 17.34], [0.0, 2.62, 18.58], [2.12, 0.89, 19.81], [0.0, 4.35, 21.03], [2.12, 2.61, 22.28], [2.11, 7.77, 2.5], [-0.01, 9.49, 3.76], [2.11, 6.02, 4.98], [-0.01, 7.74, 6.21], [2.1, 9.45, 7.44], [-0.03, 6.0, 8.66], [2.13, 7.71, 9.92], [-0.05, 9.44, 11.04], [2.11, 5.98, 12.41], [-0.04, 9.56, 13.68], [2.07, 7.83, 14.91], [0.04, 6.07, 16.12], [2.12, 9.54, 17.36], [0.0, 7.8, 18.58], [2.12, 6.07, 19.82], [0.0, 9.53, 21.04], [2.12, 7.8, 22.29], [6.35, 7.77, 2.5], [4.23, 9.49, 3.75], [6.34, 6.02, 4.98], [4.23, 7.73, 6.21], [6.34, 9.46, 7.44], [4.23, 5.98, 8.67], [6.34, 7.69, 9.96], [4.24, 9.38, 11.07], [5.04, 5.14, 12.98], [4.25, 9.63, 13.73], [6.38, 7.81, 14.86], [4.23, 6.06, 16.11], [6.36, 9.54, 17.35], [4.24, 7.81, 18.58], [6.35, 6.08, 19.81], [4.24, 9.54, 21.04], [6.35, 7.8, 22.29], [-2.13, 7.73, 9.9]]}, "run_times": ["search for forms and paths on the learned potential PET-MAD (159 atoms): 2,584 s on 16 vCPUs (Intel Xeon).", "r²SCAN relaxations of forms, paths and saddles in the DFT code, 14 runs (159 atoms): 16 to 135 s each on one H100.", "force constants on the learned potential PET-MAD, from which DFT's optimiser starts, 13 runs (159 atoms): 48 to 251 s each on 8 vCPUs (AMD EPYC, Intel Xeon).", "search for forms and paths on the learned potential PET-MAD, 10 runs (127 to 159 atoms): 3 to 541 s each on 8 vCPUs (AMD EPYC, Intel Xeon).", "r²SCAN single point, with a search for lower electronic states, in the DFT code, 23 runs (127 to 432 atoms): 40 to 118 s each on one H100.", "PBEsol stresses of the perfect crystal, for its lattice, in the DFT code (2 atoms): 8 s on 16 vCPUs (AMD EPYC).", "PBEsol single point, with a search for lower electronic states, in the DFT code, 8 runs (127 to 160 atoms): 21 to 29 s each on one H100.", "RPBE stresses of the perfect crystal, for its lattice, in the DFT code (2 atoms): 8 s on 16 vCPUs (AMD EPYC).", "RPBE single point, with a search for lower electronic states, in the DFT code, 8 runs (127 to 160 atoms): 21 to 42 s each on one H100.", "r²SCAN single point, with a search for lower electronic states, in the DFT code, 2 runs (128 to 160 atoms): 322 to 694 s each on 16 vCPUs (AMD EPYC).", "r²SCAN relaxations of forms, paths and saddles in the DFT code, 6 runs (127 atoms): 268 to 719 s each on 8 vCPUs (AMD EPYC 9755, Intel Xeon 6975P-C).", "r²SCAN relaxation (127 atoms): 92 s on 8 vCPUs (AMD EPYC).", "r²SCAN relaxation (431 atoms): 28 s on one H100."]}